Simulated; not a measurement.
{"formula": "Rb2Rh(IO3)6", "space_group": "R-3", "property": "effective masses", "method": {"name": "r²SCAN without spin–orbit coupling or phonons, as the bare bands' conductivity masses, averaged over each edge's carriers at 300 K", "program": "The DFT code and BoltzTraP2 26.3.1"}, "notes": ["A carrier's mass is the harmonic mean over directions.", "The distance to the next band is the least at one k-point, among the states within 0.1 eV of the edge.", "Spin–orbit coupling on its heavy atoms can change the masses markedly.", "The moments are held in their order, which a real crystal may have lost at 300 K. Another order, even of nearly the same energy, can halve or double a heavy mass.", "Values are capped at 50 mₑ. A heavier mass is only rough, and the interpolation's noise can make it far too light.", "The remaining notes are on the crystal's structure and ground state.", "The magnetic orders were compared without spin–orbit coupling, which is strong on Rh, and can change which is lowest.", "r²SCAN can choose the wrong magnetic order, or give one to a crystal that really has none."], "caution": "Some of these results are doubtful; see the notes after them.", "values": {"electron_mass_mₑ": "over 50", "electron_masses_by_direction_mₑ": {"in the ab plane": "over 50", "along c": "over 50"}, "electron_density_of_states_mass_mₑ": 19, "effective_density_of_conduction_states_at_300_K_per_cm3": 2.1e+21, "distance_to_the_next_conduction_band_of_its_spin_eV": 2.18, "hole_mass_mₑ": 35, "hole_masses_by_direction_mₑ": {"in the ab plane": 34, "along c": 37}, "hole_density_of_states_mass_mₑ": 19, "effective_density_of_valence_states_at_300_K_per_cm3": 2.1e+21, "distance_to_the_next_valence_band_of_its_spin_eV": 0.0}, "structure": {"cell": {"a": 11.422, "c": 11.476}, "sites": [["Rb", "6c", 0, 0, 0.3317], ["Rh", "3a", 0, 0, 0], ["I", "18f", 0.023, 0.414, 0.7743], ["O", "18f", 0.0483, 0.5713, 0.3616], ["O", "18f", 0.0625, 0.5352, 0.1231], ["O", "18f", 0.0872, 0.1605, 0.103]], "relaxed_in": "r²SCAN", "starting_structure": "a guess, made by putting other elements into another crystal's structure, and relaxing or resizing it with learned potentials"}, "ground_state": {"method": "r²SCAN", "program": "dft", "energy_above_hull_meV_per_atom": 0, "magnetic_order": "antiferromagnetic"}, "notes_on_the_results": {"notes": ["Electrons: 5600 mₑ in the ab plane and 2600 along c, with a harmonic mean of 4000. Their density-of-states mass, with all bands and valleys, is 19.0 mₑ. At the edge's own wavevector, the next band of its spin lies 2.18 eV higher. Among the states within 0.1 eV of the edge, that vertical distance is no smaller.", "The gap of these bands, 0.47 eV, is well under HSE06's, 1.73, so their edges may be other states than the real ones, or have other shapes.", "The magnetic cell is twice as large as the crystal's primitive cell. That folds the bands, so the next band can be the same one, brought from another wavevector.", "A check of the slopes at some points suggests that the interpolation makes the holes about 11% too heavy.", "The remaining notes are on the crystal's structure and ground state.", "The spins lie 7.6 Å or more apart and hardly couple, so they would be paramagnetic at all but the lowest temperatures.", "The ground state's band edges weren't searched for again with spin–orbit coupling, so its gap with that may be too wide.", "Without a U, the gap in r²SCAN of a compound with moments on an open d shell can be several times too narrow."], "on_the_method": {"known_error": "We have no test on magnets or on bands as narrow as its electrons' and holes', whose masses depend strongly on the functional, and whose real carriers often hop as small polarons."}}, "run_times": {"this_property": ["r²SCAN single point with band energies, 6 runs (54 atoms, 50 k-points, spin-polarised): from 20 s (bands at 14 k-points) to 5.1 min (bands at 160 k-points) on 16 vCPUs, summing to 16 min.", "BoltzTraP2, band interpolation and Boltzmann transport (54 atoms, 10 bands, 46 irreducible k-points): 3 s on 4 vCPUs (Intel Xeon).", "Together these used 4.3 vCPU-hours."]}}